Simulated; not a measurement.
{"formula": "Mg2Pt2Sn", "space_group": "Immm", "property": "orbital make-up of the electronic states", "method": {"name": "r²SCAN, with Löwdin's projections of the states", "program": "our DFT code", "known_error": "In our tests on 61 crystals, our DFT code and VASP agreed within 0.05 eV on a centre and 1 point on a share nine times in ten, but another choice of orbitals often changes a share by 10 to 60% of itself, and typically moves a centre by 0.1 eV, or by 0.3 for an early metal's d and 0.7 for a metal's p."}, "notes": ["Our DFT code projects the states on free atoms' orbitals, made orthogonal by Löwdin's method, and our own script averages over energy, so counts and shares are approximate.", "A shell's centre is the mean energy of the middle 80% of its filled states, over all its element's atoms, and its marks are the means around their 10% and 90% points. Its count includes its share of the bonds, so a formally empty shell has one too.", "Energies are from the Fermi level, and states are counted down to −12 eV, or −17 for Sn 5s and Sn 5p. A shell may have gaps between its marks, so its centre is a mean and needn't be a level. Weight in a distant band can pull a mark far out, and the centre too.", "Densities of states are of both spins, and are converged to about 5%, except beside narrow peaks and in dips. Those at the Fermi level are averaged over about 0.1 eV, so beside a steep edge they take in its tail.", "The rest of the states lies in shells that aren't named, such as most elements' outer s, or in no orbital, as between the atoms. Most metals' empty p shells aren't projected on, so their neighbours' counts and shares take in part of that weight.", "These states are calculated without spin–orbit coupling, which would split Pt 5d and Sn 5p."], "caution": "The crystal's structure or ground state is in some doubt; see the notes after the results.", "values": {"filled_shells": {"Pt 5d": {"electrons_per_atom": 9.3, "centre_eV": -3.65, "lower_mark_eV": -5.3, "upper_mark_eV": -2.0}, "Sn 5s": {"electrons_per_atom": 1.6, "centre_eV": -8.16, "lower_mark_eV": -10.0, "upper_mark_eV": -2.0}, "Sn 5p": {"electrons_per_atom": 3.3, "centre_eV": -3.92, "lower_mark_eV": -6.6, "upper_mark_eV": -0.6}}, "states_at_the_fermi_level_per_eV_per_atom": 0.35, "mean_states_per_eV_per_atom_in_ranges_from_the_fermi_level": {"−1.5 to 0 eV": 0.35, "−0.3 to 0 eV": 0.36, "0 to 0.3 eV": 0.31, "0 to 1.5 eV": 0.29}, "shares_at_the_fermi_level_percent": {"Sn 5p": 38, "Pt 5d": 27, "Sn 5s": 3, "the rest": 32}, "states_at_the_fermi_level_per_eV_per_atom_of_its_element": {"Pt 5d": 0.24, "Sn 5s": 0.058, "Sn 5p": 0.66}}, "structure": {"cell": {"a": 4.367, "b": 5.573, "c": 7.695}, "sites": [["Mg", "4i", 0, 0, 0.3079], ["Pt", "4g", 0, 0.2653, 0], ["Sn", "2b", 0, 0.5, 0.5]], "relaxed_in": "r²SCAN", "starting_structure": "a guess, made by putting other elements into a known structure and scaling its cell"}, "ground_state": {"method": "r²SCAN", "program": "our DFT code", "energy_above_hull_meV_per_atom": 114, "magnetic_order": "none"}, "notes_on_the_results": {"notes": ["Within 1.5 eV of the Fermi level the density of states, per eV and atom and averaged over about 0.1 eV, is highest (0.39) at −1.20 eV. Within 1.5 eV of the Fermi level it is lowest (0.25) at +1.15 eV.", "The remaining notes are on the crystal's structure and ground state.", "Another structure of this formula, one from our own calculations in space group P3m1, lies 91 meV per atom below the crystal."]}, "run_times": {"this_property": ["Our DFT code, r²SCAN single point with density of states (5 atoms, 10×10×10 k-mesh, 19×19×19 k-mesh for the density of states): 23 s on 16 vCPUs (AMD EPYC)."]}}